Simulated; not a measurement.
{"property": "nucleation of a metal on a surface: a small cluster, flat against heaped", "metal": "Fe", "atoms": 2, "substrate": "bare monoclinic HfO₂(-111)", "series": ["Fe clusters on bare monoclinic HfO₂(-111), by the number of atoms", "Clusters of 2 atoms on bare monoclinic HfO₂(-111), by the metal", "Clusters of 2 Fe atoms, by the substrate"], "slab": "The slab was cut from the bulk crystal, with 3 trilayers, of which the lowest is held. Its back is bare and relaxed. Its cell has 108 atoms.", "method": "Plane-wave PAW DFT, with a dipole correction, a 2×2 k-mesh and 0.03 eV of Gaussian smearing, from which the energies are extrapolated to none. r²SCAN+rVV10 (cutoff 570 eV) chose the structures. PBEsol (510 eV) and rev-vdW-DF2 (510 eV) relaxed those again wherever they give a value, with no wider search. All are on r²SCAN+rVV10's lattice. HSE06+D3(BJ) (510 eV) gives single points on r²SCAN+rVV10's structures. In the DFT code each final energy had a search for lower electronic states with collinear spins, which doesn't try every magnetic order. There is no spin–orbit, zero-point or thermal term, and no vibrations were calculated. The free atom is in each method's lowest state, which needn't be the real atom's.", "search": "The learned potentials PET-MAD-S v1.6.0 and PET-OMat-S v1.0.0 (with D3) and a third one relaxed 350 random, grown and altered starts, and any that split or came within 4.3 Å of its periodic image was dropped. r²SCAN+rVV10 at 450 eV on a 1×1 k-mesh shifted off Γ began to relax 19 of their low structures, and went on with 9, of which 3 had the full settings. A potential also chose some of the relaxations' steps, but every structure here ends on DFT's own forces (at most 0.06 eV/Å, or 0.08 in the other relaxed methods).", "definitions": "A cluster is heaped if an atom sits on top of others, or stands over 1.2 Å above one and clearly further from the slab, so an upright one counts. Any other is called flat, and can be tilted, puckered or even three-dimensional. Either may be a saddle. One under which a bond of the slab has parted counts apart, as reacted. Reactions, alloying and defects weren't searched for. But for their difference, the energies are of the lower of flat and heaped, and a positive binding is a gain.", "known_errors": "This method missed our own marks against measurements. In r²SCAN+rVV10, dimers' binding on metals had a median error of 47% (0.09 eV; always guessing the measured median gives 34%), too strong in 6 of 14, with the right sign in 10 of 11 changes over 0.1 eV. Lone atoms' binding, nearly all on metals, had a median error of 26% (0.53 eV; always guessing the measured median gives 15%), too strong in 21 of 26, with the right sign in 48 of 62 changes over 0.1 eV. Whether the flat cluster of six is the lower gave the observed wetting in 50 of 59 pairs, and wrongly said 'wets' in 9 and 'does not wet' in 0, while guessing that metals alone are wetted gets 50. No nitride, silica or passivated face was among these. A search of twice the effort from another seed, on 25 random pairs of this sort, ended over 0.1 eV lower for 8 of 129 structures and as much higher for 1 (by at most 1.2 eV, or 11% of that one's binding against free atoms). It found 6 forms that the first hadn't, and missed 3. With a denser mesh (and a metal one layer thicker) or a wider sheet, the binding per atom of 12 clusters of four against free atoms moved by at most 0.09 eV (2%). Heaped less flat moved by at most 0.11 eV (10% of its mean size), but for one case whose new search missed the lowest heap, by 2.0 eV.", "doubts": ["Some of these results are doubtful; see the notes after them."], "energies_eV": {"binding per atom, against lone adatoms": {"r²SCAN+rVV10": 0.52, "PBEsol": 0.91, "rev-vdW-DF2": 0.83, "HSE06+D3(BJ)": 0.19}, "binding of the last atom, against a lone adatom": {"r²SCAN+rVV10": 1.04, "PBEsol": 1.82, "rev-vdW-DF2": 1.66, "HSE06+D3(BJ)": 0.38}, "energy per atom over the bulk metal": {"r²SCAN+rVV10": 2.31, "PBEsol": 2.64, "rev-vdW-DF2": 2.44}, "binding per atom, against free atoms": {"r²SCAN+rVV10": 2.57, "PBEsol": 3.02, "rev-vdW-DF2": 2.6, "HSE06+D3(BJ)": 1.88}}, "agreement_on_the_sign": {"binding per atom, against lone adatoms": "all 4 methods agree"}, "forms_not_found": {"heaped": "Of the heaped structures that r²SCAN+rVV10 followed, 7 became flat."}, "reacted_over_the_lowest_intact_in_r²SCAN+rVV10_eV": -0.02, "structures_in_r²SCAN+rVV10": {"surface_cell_ang": [[11.87, 0.0], [-4.94, 11.03]], "flat": {"shape": "a line", "raised_atoms": 0, "distances_between_neighbours_ang": [2.28], "each_atom's_nearest_in_the_slab_ang": ["O 2.03, O 2.07", "O 2.02"], "heights_over_the_clean_slab's_highest_atom_but_H_ang": [0.57, 0.88], "largest_move_of_a_slab_atom_but_H_ang": 0.36, "bader_charge_e": 0.45, "atoms'_Hirshfeld_moments_muB": [3.1, 3.2], "moment_of_the_cell_muB": 6.0, "highest_filled_and_lowest_empty_level_on_the_mesh_from_the_vacuum_eV": [-4.21, -2.98], "binding_within_the_cluster_lifted_off_and_frozen_eV": 1.79, "binding_of_that_frozen_cluster_to_the_slab_eV": 3.36, "distance_to_its_periodic_image_ang": 10.3, "atoms_from_its_middle_ang": ["Fe 0.17 1.12 -0.16", "Fe -0.17 -1.12 0.16"], "nearest_slab_atoms_ang": ["O -0.68 -1.55 -1.75", "O 0.24 3.07 -0.71", "O 0.06 0.87 -2.21", "Hf 1.33 -0.94 -2.07", "Hf 1.45 2.45 -2.28", "Hf -1.94 0.22 -1.88", "O -0.40 -3.99 -0.71", "O -2.46 2.31 -1.29", "O -3.09 -1.37 -1.18", "Hf -1.97 -3.23 -1.67"]}, "reacted": {"shape": "a line", "distances_between_neighbours_ang": [2.3], "each_atom's_nearest_in_the_slab_ang": ["O 1.85", "O 1.97, O 2.19"], "heights_over_the_clean_slab's_highest_atom_but_H_ang": [0.91, 0.8], "slab_bonds_parted": {"Hf–O": 1}, "largest_move_of_a_slab_atom_but_H_ang": 1.33, "bader_charge_e": 0.5, "atoms'_Hirshfeld_moments_muB": [3.1, 3.2], "moment_of_the_cell_muB": 6.0, "highest_filled_and_lowest_empty_level_on_the_mesh_from_the_vacuum_eV": [-3.89, -2.78], "distance_to_its_periodic_image_ang": 10.5, "atoms_from_its_middle_ang": ["Fe 0.78 0.84 0.06", "Fe -0.78 -0.84 -0.06"], "nearest_slab_atoms_ang": ["O 0.44 2.47 -0.75", "O -2.56 -1.22 -0.81", "O 0.23 -2.39 -1.25", "Hf 1.52 -0.87 -1.93", "Hf -1.55 -2.12 -2.40", "O -0.44 -0.13 -2.77", "Hf -0.99 1.85 -2.13", "O 3.50 2.40 -0.84", "Hf 2.04 3.43 -1.74"]}}, "states_in_HSE06+D3(BJ)": {"flat": {"moment_of_the_cell_muB": 6.0, "highest_filled_and_lowest_empty_level_on_the_mesh_from_the_vacuum_eV": [-4.4, -2.37]}, "clean slab": {"band_edges_from_the_vacuum_on_a_2x2_mesh_through_Gamma_eV": [-7.52, -1.91]}}, "lone_adatom": {"binding_against_the_free_atom_eV": {"r²SCAN+rVV10": 2.05, "PBEsol": 2.11, "rev-vdW-DF2": 1.77, "HSE06+D3(BJ)": 1.69}, "in_r²SCAN+rVV10": {"each_atom's_nearest_in_the_slab_ang": ["O 1.89"], "heights_over_the_clean_slab's_highest_atom_but_H_ang": [1.02], "largest_move_of_a_slab_atom_but_H_ang": 0.35, "bader_charge_e": 0.19, "atoms'_Hirshfeld_moments_muB": [3.8], "moment_of_the_cell_muB": 4.0, "highest_filled_and_lowest_empty_level_on_the_mesh_from_the_vacuum_eV": [-4.47, -2.74]}}, "free_atom's_unpaired_electrons": {"r²SCAN+rVV10": 4.0, "PBEsol": 4.0, "rev-vdW-DF2": 4.0, "HSE06+D3(BJ)": 4.0}, "bulk_metal_cohesive_energy_eV": {"r²SCAN+rVV10": 4.88, "PBEsol": 5.66, "rev-vdW-DF2": 5.03}, "clean_slab_in_r²SCAN+rVV10": {"band_edges_from_the_vacuum_on_a_2x2_mesh_through_Gamma_eV": [-6.84, -2.35]}, "notes_on_the_results": {"doubts": ["With 1 Fe a reacted structure lies lower in r²SCAN+rVV10, so the intact ones that the energies use are only metastable.", "The program questioned the state or energy of the flat cluster in HSE06+D3(BJ) (dispersion_reference_change)."]}, "run_times": ["relaxations with a learned potential, and not DFT, 5 runs (109 to 110 atoms): 1 to 11 s each on one shared H100.", "search for a cluster's structures on the learned potential PET-MAD-S v1.6.0, 2 runs (109 to 110 atoms): 340 to 605 s each on 8 vCPUs (Intel Xeon).", "search for a cluster's structures on the learned potential PET-OMat-S v1.0.0, 2 runs (109 to 110 atoms): 204 to 543 s each on 8 vCPUs (AMD EPYC, Intel Xeon).", "r²SCAN+rVV10 points of a first look at a cluster, in the DFT code, 11 runs (109 to 110 atoms): 405 to 1,007 s each on 8 vCPUs (AMD EPYC 9755, Intel Xeon).", "r²SCAN+rVV10 points of a first look at a cluster (first steps chosen on PET-MAD-S v1.6.0, corrected to them), in the DFT code, 8 runs (109 to 110 atoms): 473 to 678 s each on 8 vCPUs (AMD EPYC 9755).", "r²SCAN+rVV10 points of a first look at a cluster (first steps chosen on PET-OMat-S v1.0.0, corrected to them), in the DFT code, 12 runs (109 to 110 atoms): 762 to 2,187 s each on 8 vCPUs (AMD EPYC 9755).", "r²SCAN+rVV10 points that relax a cluster (first steps chosen on PET-MAD-S v1.6.0, corrected to them), in the DFT code, 6 runs (109 to 110 atoms): 435 to 2,534 s each on 8 vCPUs (AMD EPYC, AMD EPYC 9755, Intel Xeon).", "r²SCAN+rVV10 points that relax a cluster, in the DFT code, 6 runs (109 to 110 atoms): 257 to 1,589 s each on 8 vCPUs (AMD EPYC, AMD EPYC 9755, Intel Xeon).", "r²SCAN+rVV10 points that relax a cluster (first steps chosen on PET-OMat-S v1.0.0, corrected to them), in the DFT code, 2 runs (110 atoms): 3,181 to 4,376 s each on 8 vCPUs (AMD EPYC 9755).", "r²SCAN+rVV10 points that relax a cluster, with the search for lower states (first steps chosen on PET-MAD-S v1.6.0, corrected to them), in the DFT code, 3 runs (109 to 110 atoms): 1,319 to 3,656 s each on 16 vCPUs (AMD EPYC, Intel Xeon).", "r²SCAN+rVV10 points that relax a cluster, with the search for lower states (first steps chosen on PET-OMat-S v1.0.0, corrected to them), in the DFT code (110 atoms): 5,692 s on 16 vCPUs (Intel Xeon).", "PBEsol points that relax a cluster, with the search for lower states (first steps chosen on PET-OMat-S v1.0.0, corrected to them), in the DFT code (110 atoms): 879 s on 16 vCPUs (AMD EPYC).", "rev-vdW-DF2 points that relax a cluster, with the search for lower states (first steps chosen on PET-OMat-S v1.0.0, corrected to them), in the DFT code (110 atoms): 1,124 s on 16 vCPUs (Intel Xeon).", "HSE06+D3(BJ) single point of a cluster on its slab, with the search for lower states, in the DFT code, 2 runs (109 to 110 atoms): 147 to 292 s each on one H100.", "r²SCAN+rVV10 single points of a cluster lifted off its slab, with the search for lower states, in the DFT code (2 atoms): 394 s on 8 vCPUs (AMD EPYC 9755).", "r²SCAN+rVV10 relaxation of a clean slab (108 atoms): 353 s on 16 vCPUs (AMD EPYC).", "test of whether clusters break a slab's bonds, on the learned potential PET-MAD-S v1.6.0 (112 atoms): 314 s on 4 vCPUs (Intel Xeon).", "test of whether clusters break a slab's bonds, on the learned potential PET-OMat-S v1.0.0 (112 atoms): 227 s on 4 vCPUs (Intel Xeon).", "drawing of a cluster's random starts, 14 runs (109 to 114 atoms): 2 to 4 s each on 4 vCPUs (AMD EPYC, Intel Xeon).", "r²SCAN+rVV10 points that relax a cluster, with the search for lower states, in the DFT code (109 atoms): 4,201 s on 16 vCPUs (Intel Xeon).", "PBEsol relaxation of a clean slab, 2 runs (108 atoms): 50 to 159 s each on 16 vCPUs (AMD EPYC).", "PBEsol points that relax a cluster, with the search for lower states, in the DFT code (109 atoms): 1,163 s on 16 vCPUs (AMD EPYC).", "rev-vdW-DF2 relaxation of a clean slab, 2 runs (108 atoms): 60 to 187 s each on 16 vCPUs (AMD EPYC).", "rev-vdW-DF2 points that relax a cluster, with the search for lower states, in the DFT code (109 atoms): 341 s on 16 vCPUs (AMD EPYC).", "HSE06+D3(BJ) single point, with no result as it ran out of memory: 2,868 s on 32 vCPUs (Intel Xeon).", "r²SCAN+rVV10 single point of a clean slab, with the search for lower states, in the DFT code (108 atoms): 292 s on 16 vCPUs (AMD EPYC).", "r²SCAN+rVV10 states of a free atom in the DFT code (1 atoms): 213 s on 8 vCPUs (AMD EPYC).", "r²SCAN+rVV10 relaxation of a bulk metal in the DFT code (1 atoms): 12 s on 8 vCPUs (AMD EPYC).", "r²SCAN+rVV10 single point of a clean slab, for its band edges, in the DFT code (108 atoms): 10 s on one H200.", "PBEsol single point of a clean slab, with the search for lower states, in the DFT code (108 atoms): 125 s on 16 vCPUs (AMD EPYC).", "PBEsol states of a free atom in the DFT code (1 atoms): 42 s on 8 vCPUs (AMD EPYC).", "PBEsol relaxation of a bulk metal in the DFT code (1 atoms): 9 s on 8 vCPUs (AMD EPYC).", "rev-vdW-DF2 single point of a clean slab, with the search for lower states, in the DFT code (108 atoms): 132 s on 16 vCPUs (AMD EPYC).", "rev-vdW-DF2 states of a free atom in the DFT code (1 atoms): 270 s on 8 vCPUs (AMD EPYC).", "rev-vdW-DF2 relaxation of a bulk metal in the DFT code (1 atoms): 11 s on 8 vCPUs (AMD EPYC).", "HSE06+D3(BJ) single point of a clean slab, with the search for lower states, in the DFT code (108 atoms): 84 s on one H200.", "HSE06+D3(BJ) states of a free atom in the DFT code (1 atoms): 283 s on 8 vCPUs (Intel Xeon).", "HSE06+D3(BJ) single point of a clean slab, for its band edges, in the DFT code (108 atoms): 15 s on one H200."]}